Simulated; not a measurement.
{"formula": "ScNb4Mn5", "space_group": "P4/mmm", "property": "magnetic ground state among collinear orders", "method": {"name": "r²SCAN", "program": "dft", "known_error": "On metals of V to Ni other than oxides and halides in our tests, it told rightly whether a magnet has a net moment or is an antiferromagnet in 82 of 96, made strong magnets' net moments 14% too large on average, and gave moments to 13 of 22 that have no magnetic order. Its competing phases and elements may have used any of our builds. Put on one zero, their energies agreed within 0.13 meV per atom in nine of ten, but about one magnetic run in fifty ended in another state."}, "notes": ["The moments are spins alone, and a site's is that within a sphere whose radius is about 0.4 of its atom's shortest bond.", "A label such as Nb1 counts that element's sites, in the structure's order.", "Moments that are too large can reverse the polarisation's sign, as they do in iron.", "In our tests r²SCAN made most magnetic metals' net moments too large, a few by over half. A weak moment can be several times too large, and even a large one may not be real.", "r²SCAN's large moments on Mn made several metals' volumes over 5% too large in our tests."], "caution": "Some of these results are doubtful; see the notes after them.", "structure": {"cell": {"a": 3.065, "c": 16.449}, "sites": [["Sc", "1a", 0, 0, 0], ["Nb", "2g", 0, 0, 0.2227], ["Nb", "2g", 0, 0, 0.4078], ["Mn", "1d", 0.5, 0.5, 0.5], ["Mn", "2h", 0.5, 0.5, 0.1218], ["Mn", "2h", 0.5, 0.5, 0.3141]], "relaxed_in": "r²SCAN", "starting_structure": "a guess, made by putting other elements into a known structure and scaling its cell"}, "values": {"magnetic_order": "ferromagnetic", "kind_of_order_is_decided_in_this_method": true, "net_moment_μB_per_formula_unit": 5.2, "magnetisation_T": 0.39, "site_moments_μB": {"Sc": -0.48, "Nb1": -0.41, "Nb2": -0.04, "Mn1": 0.13, "Mn2": 3.43, "Mn3": 0.13}, "spin_polarisation_at_fermi_level_percent": -25, "list_of_orders": [{"order": "parallel spins on Mn1, Mn2 and Mn3 with Nb1 and Nb2 opposed (2.2 to 3.2 μB on Mn)", "energy_meV_per_magnetic_atom": 0}, {"order": "parallel spins on Mn2 and Mn3 with Nb1 and Nb2 opposed (0.5 to 3.2 μB on Mn)", "energy_meV_per_magnetic_atom": 5.5}, {"order": "spins opposed in none of the Mn2–Mn3 pairs at 2.94 Å, none of the Mn1–Mn3 pairs at 3.06 Å, none of the Mn1–Mn1 pairs at 3.18 Å, none of the Mn2–Mn2 pairs at 3.18 Å and all at 3.96 Å (2.3 to 3.1 μB on Mn)", "energy_meV_per_magnetic_atom": 127}, {"order": "spins opposed in all of the Mn2–Mn3 pairs at 2.94 Å, none of the Mn1–Mn3 pairs at 3.06 Å, none of the Mn1–Mn1 pairs at 3.18 Å, none of the Mn2–Mn2 pairs at 3.18 Å and none at 3.96 Å (2.3 to 3.3 μB on Mn)", "energy_meV_per_magnetic_atom": 221}]}, "ground_state": {"method": "r²SCAN", "program": "dft", "energy_above_hull_meV_per_atom": 104}, "notes_on_the_results": {"notes": ["By their coarse meshes of k-points, the list's energies can be several meV off.", "The polarisation is averaged over about 0.1 eV, and is negative since it favours the minority spin.", "The opposed moments on Sc and Nb are too small to count in the order's name, and over 0.5 μB they would make it ferrimagnetic.", "This is the lowest state found from 44 collinear starts. The list's distances and energies, per magnetic atom, are from rougher runs with fewer k-points, on one structure from earlier in the search, far from the final one. With the two compared states relaxed and with the full k-points, the best other state (spins opposed in none of the Mn2–Mn3 pairs at 2.94 Å, all of Mn2–Mn2 at 3.18 Å and none at 3.96 Å) lies 173 meV per magnetic atom higher. The list leaves out further states, from +264 up. The atoms that count as magnetic here are 2/5 of the Mn."]}}